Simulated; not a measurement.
{"formula": "Ra2HfSnO6", "space_group": "Fm-3m", "property": "band gap", "method": {"name": "HSE06, without phonons or spin–orbit coupling, but for the values that name the coupling", "program": "dft", "known_error": "In our tests on crystals other than halides to which it gave 4 to 6 eV, HSE06 missed 14 measured band gaps by 0.4 eV on average, nearly always too narrow, and 28 edges of absorption by as much, either way."}, "notes": ["The change that spin–orbit coupling makes to the gap is from HSE06 made self-consistent with it.", "The remaining notes are on the crystal's structure and ground state.", "Nearly all the compounds of Ra from which the hull is built are copies of like elements' compounds, so a missing competing phase is likelier than usual."], "values": {"band_gap_eV": 5.36, "gap_type": "direct", "valence_top_at": "Γ", "conduction_bottom_at": "Γ", "least_direct_gap_eV": 5.36, "band_gap_with_spin_orbit_eV": 5.32, "least_direct_gap_with_spin_orbit_eV": 5.32}, "structure": {"cell": {"a": 8.394}, "sites": [["Ra", "8c", 0.25, 0.25, 0.25], ["Hf", "4a", 0, 0, 0], ["Sn", "4b", 0.5, 0.5, 0.5], ["O", "24e", 0.2502, 0, 0]], "relaxed_in": "r²SCAN", "starting_structure": "a guess, made by putting other elements into another crystal's structure, with its cell estimated from like compounds, by learned potentials and a fit to DFT's volumes"}, "ground_state": {"method": "r²SCAN", "program": "dft", "energy_above_hull_meV_per_atom": 0, "band_gap_eV": 4.39, "band_gap_with_spin_orbit_eV": 4.39, "magnetic_order": "none"}, "run_times": {"this_property": ["HSE06 single point with band energies (10 atoms, 4×4×4 k-mesh, bands at 1 k-point): 19 s on 16 vCPUs (Intel Xeon).", "HSE06 single point (10 atoms, 3×3×3 k-mesh): 10 s on 16 vCPUs (Intel Xeon).", "HSE06+SOC single point (10 atoms, 3×3×3 k-mesh): 2.8 min on 16 vCPUs (Intel Xeon).", "Together these used 52 vCPU-minutes."]}}